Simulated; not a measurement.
{"property": "how strain changes a point defect's energies", "host": "β-Ga2O3", "formula": "Ga2O3", "defect": "Si on a site of Ga paired with a vacancy of Ga", "symbol": "Si_Ga–v_Ga", "method": "Plane-wave PAW DFT, in a supercell of 170 sites with one k-point away from Γ, Gaussian smearing of 0.01 eV and no symmetry, at 0 K and without vibrations, dispersion or spin–orbit coupling. Each charge starts from its own lowest site, structure and spin, which a search of many sites, rebonded shapes and random moves had found in r²SCAN and HSE06, without strain and with an older build. HSE06 relaxed the atoms to 0.005 eV/Å without strain, and to 0.01 at each strain of the series. DD-r²SCAN and r²SCAN each moved the atoms again, without strain. Each method has its own lattice and elastic constants, and its cutoff's middle is 510 eV in HSE06, 570 eV in DD-r²SCAN and 570 eV in r²SCAN. DD-r²SCAN is a dielectric-dependent global hybrid on r²SCAN, whose 26.5% of exact exchange is the inverse of r²SCAN's optical permittivity. G₀W₀ gives only the slope of the host's gap, on r²SCAN's orbitals and lattice and among 4×2×2 k-points, and warned that its gap or screening isn't converged. Each relaxed cell was searched for lower electronic states. A strained one starts from the unstrained structure and magnetic order, so another form may come lower under strain. Dipoles come from the stress less the perfect supercell's, averaged over the defect's own symmetry. Charged formation energies have Kumagai and Oba's correction, with r²SCAN's static permittivity and its slope in the strain. Their dipoles take the band edge's own slope, in place of the program's estimated offset.", "known_error": "Against measurements, and as a share of their mean size, HSE06 missed the volumes of 12 dopants in Si, Ge, GaAs and diamond by 20% on average, the pressure shifts of 16 levels in Si, Ge, GaAs and InP by 19%, and the traceless dipoles of 6 defects in Si and diamond by 26%, with every clear sign right. Most of those levels' shifts are largely the band's own. No other host was checked, and so no oxide or nitride.", "definitions": "Strain and stress are positive in tension. The conventional cell's a lies along x and its b in the plane of x and y, and tensors are listed as xx, yy, zz, yz, xz and xy. The elastic dipole is minus the formation energy's slope in the strain, with the atoms' chemical potentials fixed. The relaxation volume is that energy's slope in the pressure, where 1 Å³ is 6.24 meV/GPa. It's the crystal's change of volume at a fixed number of sites. An atom's listed neighbours are only its nearest, and may leave out bonds that are over about a tenth longer. So these volumes and the series leave out the new site that a vacancy's atom may take elsewhere, which its formation volume and enthalpy would include. A charged defect's values depend on where its electrons go, and have the Fermi level tied to the valence band's top unless they name the conduction band. Where a strain splits either edge, dipoles and slopes take its mean, while the series takes the highest valence state and the lowest conduction one. Under biaxial strain the crystal is a film on the named plane with a free face, and under uniaxial stress a bar along the named direction with free sides, both by linear elasticity. The values hold only for the printed form and its copies under the host's symmetry. Any form on an unlike site or along an unlike bond wasn't strained, though it can lie close in energy and have slopes of the other sign.", "notes": ["By the search it can also take the charge +1 and +2, at which it wasn't strained."], "host_crystal": {"space_group": "C2/m", "a_b_c_Å": {"HSE06": [12.279, 3.042, 5.808], "DD-r²SCAN": [12.163, 3.017, 5.77], "r²SCAN": [12.256, 3.04, 5.809]}, "β_in_HSE06_degrees": 103.8, "volume_per_atom_Å3": {"HSE06": 10.53, "DD-r²SCAN": 10.28, "r²SCAN": 10.51}, "bulk_modulus_GPa": {"HSE06": 181, "DD-r²SCAN": 197, "r²SCAN": 181}, "elastic_constants_in_HSE06_GPa": {"C11": 246, "C12": 127, "C13": 135, "C15": -19, "C22": 357, "C23": 81, "C25": 14, "C33": 358, "C35": 8, "C44": 52, "C46": 18, "C55": 76, "C66": 99}, "band_gap_eV": {"HSE06": 4.19, "DD-r²SCAN": 5.74, "r²SCAN": 3.02}, "gap_under_pressure_meV_per_GPa": {"HSE06": 46.3, "DD-r²SCAN": 44.7, "r²SCAN": 45.0, "G₀W₀": 53.8}, "dipole_to_add_per_unit_charge_for_the_conduction_band_in_HSE06_eV": [8.4, 7.8, 9.0, 0.0, -0.6, 0.0]}, "states": [{"charge": -2, "net_spin_μB": 0, "structure_in_HSE06": {"point_group_within_0.1_Å": "2/m", "in_words": "One Si lies between the sites, with 6 O at 1.74 to 1.85 Å. A site of Ga, which in the perfect crystal has 4 neighbours at a mean 1.84 Å, is empty, with 3 O at 1.72 to 1.77 Å and 1 O at 2.04 Å from its middle. A second has the same distances.", "nearest_atoms_Å": ["Si 0.00 0.00 0.00", "O -0.31 -1.33 1.25", "O 0.32 1.33 -1.25", "O 0.31 -1.34 -1.25", "O -0.30 1.34 1.25", "O 1.64 0.00 0.60", "O -1.63 0.00 -0.59", "O -2.84 0.00 2.59", "O 2.85 0.00 -2.58"]}, "Bader_charges_and_volumes_in_HSE06": "Si +3.30 e and 2.7 Å³; the perfect host's Ga +2.01 e and 7.7 Å³; the perfect host's O -1.34 e and 12.4 Å³", "elastic_dipole_eV": {"HSE06": [2.7, -21.4, 0.1, 0.0, -0.7, 0.0], "DD-r²SCAN": [2.3, -22.8, -0.6, 0.0, -0.4, 0.0], "r²SCAN": [2.5, -20.9, -0.7, 0.0, 0.2, 0.0]}, "relaxation_volume_Å3": {"HSE06": -4.4, "DD-r²SCAN": -4.7, "r²SCAN": -4.5}, "relaxation_volume_with_the_Fermi_level_at_the_conduction_band_Å3": {"HSE06": -19.2, "DD-r²SCAN": -19.0, "r²SCAN": -18.9}, "slopes_of_the_formation_energy": {"meV_per_%_of_biaxial_strain": {"(0 0 1)": {"HSE06": 189, "DD-r²SCAN": 202, "r²SCAN": 179}}, "meV_per_%_of_strain_under_uniaxial_stress": {"[1 0 0]": {"HSE06": -88, "DD-r²SCAN": -89, "r²SCAN": -89}}}}], "agreement_of_the_methods": "Each of the defect's volumes and slopes has 3 methods. Of the 4 that aren't close to zero, they agree on every sign, and their range is a median 4% of the largest size.", "series_in_HSE06": {"hydrostatic_pressure": {"volume_change_%": [-1.5, 0.0, 1.5], "pressure_GPa": [2.8, 0.0, -2.63], "band_gap_eV": [4.316, 4.19, 4.065], "charge_-2": {"change_in_formation_energy_meV": [-85, 0, 66], "mean_distance_from_Si_to_its_6_nearest_O_Å": [1.81, 1.816, 1.822], "mean_distance_from_an_empty_site_of_Ga_to_its_neighbours_Å": [1.795, 1.812, 1.83]}}, "biaxial_strain_on_(0 0 1)": {"strain_%": [-2.0, -1.0, 0.0, 1.0, 2.0], "stress_GPa": [-7.17, -3.62, 0.0, 3.62, 7.17], "volume_change_per_unit_strain": 1.39, "band_gap_eV": [4.386, 4.293, 4.19, 4.038, 3.861], "rise_of_the_valence_top_beyond_its_mean_slope_meV": [-2, -1, 0, 41, 98], "charge_-2": {"change_in_formation_energy_meV": [-459, -210, 0, 87, 98], "mean_distance_from_Si_to_its_6_nearest_O_Å": [1.801, 1.808, 1.816, 1.824, 1.831], "mean_distance_from_an_empty_site_of_Ga_to_its_neighbours_Å": [1.788, 1.8, 1.812, 1.826, 1.841]}}, "uniaxial_stress_along_[1 0 0]": {"strain_%": [-1.0, 0.0, 1.0], "stress_GPa": [-1.6, 0.0, 1.59], "volume_change_per_unit_strain": 0.39, "band_gap_eV": [4.221, 4.19, 4.157], "charge_-2": {"change_in_formation_energy_meV": [83, 0, -99], "mean_distance_from_Si_to_its_6_nearest_O_Å": [1.816, 1.816, 1.816], "mean_distance_from_an_empty_site_of_Ga_to_its_neighbours_Å": [1.809, 1.812, 1.816]}}}, "run_times": ["HSE06 relaxation and search for lower states of the perfect supercell, in the DFT code (170 atoms): 29 s on one H200.", "HSE06 relaxation and search for lower states, in the DFT code (169 atoms): 28 s on one H200.", "HSE06 relaxations and searches for lower states under strain of the perfect supercell, in the DFT code, 2 runs (170 atoms): 53 to 57 s each on one H200.", "HSE06 relaxations and searches for lower states under strain of the perfect supercell, in the DFT code (170 atoms): 91 s on one H100.", "HSE06 relaxations and searches for lower states under strain, in the DFT code (169 atoms): 169 s on one H200.", "DD-r²SCAN relaxation and search for lower states of the perfect supercell, in the DFT code (170 atoms): 42 s on one H200.", "DD-r²SCAN relaxation and search for lower states, in the DFT code (169 atoms): 37 s on one H200.", "r²SCAN relaxation and search for lower states of the perfect supercell, in the DFT code (170 atoms): 139 s on 8 vCPUs (AMD EPYC).", "r²SCAN relaxation and search for lower states, in the DFT code (169 atoms): 149 s on 8 vCPUs (AMD EPYC)."]}